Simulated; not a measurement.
{"film": "amorphous InGaZnO₄", "defect": "an oxygen vacancy", "series": "Oxygen vacancies in amorphous InGaZnO₄, from site to site", "method": "Plane-wave PAW DFT in our DFT code, at the one k-point (¼, ¼, ¼) and at the film's own fixed lattice. r²SCAN found the structures, with the middle of a smooth cutoff at 330 eV in the searches and then at 540 eV. HSE06, DD-PBE0 and HISS are single points at those structures, at 510 eV. DD-PBE0 has 1/ε∞ = 0.276 of exact exchange, by the film's calculated ε∞, and HISS is a double range-separated hybrid. An even number of electrons was relaxed without spin, and then tested for a lower magnetic state in r²SCAN, but in the hybrids only at saddles with a narrow gap. \"HSE06, relaxed\" is no single point, but has each structure converged again in HSE06. At each charge DFT relaxed starting structures about the site, and for a full shell that stayed there a learned potential proposed more. The lowest form at the site was taken, which needn't be the lowest in the cell. Where hops were searched, it then settled, step by step, into any lower minimum that it reaches with its electrons kept, either over less than 0.2 eV or, if that minimum is no hop away, by a way no higher than its lowest hop. Values are for the settled form unless they say otherwise. A vacancy lies at that O site of the perfect film which is left over when all O are matched to those by the least movement, so it can move while trapped electrons stay on some of the same metals. An ionised one often settles at another site, and its main level then includes that move. Annealing, which wasn't done, would let an ionised one find lower sites and the glass close up further about it, and so raise its levels. A hop moves an O or H by over 1.5 Å to another site, or changes what an H is bonded to. It keeps any trapped electrons at every minimum and saddle on its way, and in r²SCAN has a barrier back of at least 0.15 eV. Its barrier is r²SCAN's highest saddle over the start, with no zero-point energy or correction for images. Where it has several, those within 0.1 eV of that one were tested too, and some lower ones, as where its prefactor is large. Its rate adds the waiting time over any of them that lengthens the wait by a quarter or more in some method. An untested one may still be the slowest. A rate is along that one way, and counts no time in any minimum but the start. A hop's end may fall further. A single hop may be undone, so these aren't the activation energies of diffusion. Climbing-image nudged elastic bands (NEBs) ran towards the likeliest neighbouring minima. A saddle was sought at each hump, and any that converged was relaxed down both sides, until saddles, or NEBs with no hump, joined the two ends, or a few rounds had run. The lowest hops found are given, with each sort of end in turn. Rates are from harmonic transition-state theory with quantum modes and no thermal expansion, times Skodje and Truhlar's tunnelling factor for a parabolic barrier. A prefactor is one saddle's rate divided by exp(−barrier/kT), so it includes the zero-point energy, which the barrier leaves out. Every method's rate has r²SCAN's prefactor, in which any other mode within 15 cm⁻¹ of zero counts as 15. The modes are the whole cell's, at the lower cutoff. Structures and charges are r²SCAN's. In, Ga and Zn count as bonded to O within 2.65, 2.35 and 2.5 Å, and to H within 2.45, 2.2 and 2.25. A bond to O is broken or made if it passes that by 0.15 Å on both sides. Coordinates are in Å from the O, the vacant site, the H or the middle of two H.", "film's_making": "The film is modelled by 8 cubic, periodic and stoichiometric cells of 168 atoms, with no surface and no hydrogen of their own. A learned potential cooled each from a melt, at 10 K/ps from 1,900 to 700 K, at no pressure. r²SCAN relaxed the cells to zero pressure, though a cube keeps a shear stress of about 1 GPa, and aged them: it put a vacancy (neutral, and +2) or a proton at each O, or a hydride beside each metal atom, relaxed, undid that and relaxed again, and kept any form that was over 0.04 eV lower with no O–O or metal–metal bond. A wider search can still find lower ones. A sputtered or ALD film isn't made so, and its structure may differ.", "known_errors": "At 34 sites r²SCAN's search was repeated with twice the effort and another seed. Of their 50 lowest barriers, 37 stayed within 0.05 eV. The rest moved by a median of 24%, and three several-fold, mostly as the defect began in another form. At the full cutoff and with opposite finite differences, 12 hops' r²SCAN prefactors moved by 0.08 of a decade (root mean square; 20%), but the harmonic approximation itself wasn't tested. Converged again in cells eight times as large, in r²SCAN at the lower cutoff, 61 barriers moved by 0.10 eV (root mean square; 12% of their mean), and most where the defect rearranges the film widely. Nine more had saddles whose filled level lay over r²SCAN's conduction edge or within 0.3 eV of it, and at least four of those ionised. Even with their electrons kept at the defect, the nine fell by 25% on average (17% in HSE06 at those structures), and two by over 75%. At the same structures, 31 r²SCAN barriers differed in VASP by 0.05 eV (root mean square; 6%). Against the RPA at the same structures, 36 barriers of defects with H were on average 12% lower in r²SCAN, and 7 to 8% in HSE06 and DD-PBE0, while HISS's scattered by 12%. For 24 of bare vacancies, the root mean square difference was 5% in HSE06 and DD-PBE0, 10% in r²SCAN and 14% in HISS. ", "lab_check": "We found no measured barrier or rate that is known to be this defect's, so these values are unchecked. Models of films' anneals and transistors' drift that were built on like calculations have missed their tests against measurements.", "cell": {"atoms": "In24 Ga24 Zn24 O96", "side_Å": 12.93, "film's_density_g/cm³": 5.84}, "site": "cell 1, site 162 (In2Zn), an O that was chosen at random, apart from its cell's others, but its defect then led to a lower form of the cell, in which it needn't be a typical one", "charges": [{"charge": "+2", "start": {"vacant_O_site_in_the_perfect_film": {"its_metals_(and_how_many_O_each_has)": "Zn at 1.97 Å (4 O), In at 1.98 Å (5 O), In at 2.06 Å (5 O)", "Bader_charge_e": -1.27, "electron's_potential_energy_over_the_mean_at_O_eV": 0.72}}, "search": "12 relaxations at neighbouring places, 19 NEBs and 18 saddles", "hops": [{"hop": "the vacancy moves", "saddles_on_the_way": 1, "at_the_highest": "a rearrangement on the way", "film's_change": {"furthest_move": "O by 1.52 Å", "move_over_0.5_Å": "2 O and 1 Zn", "bonds_broken": "1 In–O and 2 Zn–O", "bonds_made": "1 In–O, 1 Ga–O and 1 Zn–O"}, "saddle": {"its_unstable_mode_moves_most": "O", "moving_O's_metals": "Zn at 1.90 Å (4 O), In at 2.05 Å (5 O)", "atoms_within_3.5_Å_of_the_moving_O_xyz": "O 0.00 0.00 0.00; Zn -0.23 -0.11 1.88; In 0.73 1.36 -1.35; Zn -2.02 1.43 -0.52; In 1.95 -1.45 -1.23; O -1.14 0.98 -2.38; O 1.80 2.52 0.05; O -3.09 -0.28 -0.12; O 0.00 -2.05 2.37; O 1.27 -2.99 -0.14; Zn 0.79 2.73 1.61; O 2.34 0.26 -2.29; O 0.76 1.20 2.99; O -1.47 -2.01 -2.44", "imaginary_wavenumber_cm⁻¹": 176}, "end": {"metals_about_the_emptied_site": "InZn3"}, "end_over_the_start_eV": {"r²SCAN": 0.05, "HSE06": 0.16, "DD-PBE0": 0.2, "HISS": 0.4, "HSE06, relaxed": 0.16}, "barrier_eV": {"r²SCAN": 0.43, "HSE06": 0.51, "DD-PBE0": 0.54, "HISS": 0.68, "HSE06, relaxed": 0.51}, "barrier's_range_across_methods": {"eV": 0.25, "percent_of_their_mean": 47}, "zero-point_change_eV": -0.05, "rates": {"100 °C": {"prefactor_THz": 10.0, "log10_of_the_rate_per_second": {"r²SCAN": 7.2, "HSE06": 6.1, "DD-PBE0": 5.7, "HISS": 3.8, "HSE06, relaxed": 6.1}, "range_in_decades": 3.4}, "250 °C": {"prefactor_THz": 8.4, "log10_of_the_rate_per_second": {"r²SCAN": 8.8, "HSE06": 8.0, "DD-PBE0": 7.7, "HISS": 6.4, "HSE06, relaxed": 8.0}, "range_in_decades": 2.4}, "400 °C": {"prefactor_THz": 7.7, "log10_of_the_rate_per_second": {"r²SCAN": 9.7, "HSE06": 9.1, "DD-PBE0": 8.8, "HISS": 7.8, "HSE06, relaxed": 9.1}, "range_in_decades": 1.9}}}, {"hop": "the vacancy moves", "saddles_on_the_way": 3, "film's_change": {"furthest_move": "O by 3.44 Å", "move_over_0.5_Å": "7 O, 1 Ga and 1 Zn", "bonds_broken": "4 In–O, 3 Ga–O and 2 Zn–O", "bonds_made": "3 In–O, 1 Ga–O and 2 Zn–O"}, "saddle": {"its_unstable_mode_moves_most": "O", "moving_O's_metals": "In at 2.00 Å (5 O), In at 2.02 Å (5 O)", "atoms_within_3.5_Å_of_the_moving_O_xyz": "O 0.00 0.00 0.00; In 1.61 -1.17 -0.19; In -0.03 2.02 0.09; Zn -0.32 0.18 2.77; O -1.01 1.71 1.97; O -1.80 -1.77 -1.31; O 0.93 -2.78 0.95; In -1.18 -0.52 -2.82; O 1.29 -1.88 -2.12; O 2.96 0.19 -1.28; O 0.85 2.77 -1.61; Zn -2.71 1.58 1.15; O -3.17 -0.29 1.31; Ga -3.21 -1.25 -0.27; O -2.12 2.71 -0.34", "imaginary_wavenumber_cm⁻¹": 150}, "end": {"metals_about_the_emptied_site": "InGaZn2"}, "end_over_the_start_eV": {"r²SCAN": 0.18, "HSE06": 0.11, "DD-PBE0": 0.1, "HISS": 0.03, "HSE06, relaxed": 0.11}, "barrier_eV": {"r²SCAN": 1.23, "HSE06": 1.14, "DD-PBE0": 1.13, "HISS": 1.06, "HSE06, relaxed": 1.15}, "barrier's_range_across_methods": {"eV": 0.17, "percent_of_their_mean": 15}, "zero-point_change_eV": 0.05, "other_saddles_that_slow_it": [{"over_r²SCAN's_highest_eV": {"r²SCAN": -0.2, "HSE06": 0.04, "DD-PBE0": 0.09, "HISS": 0.33}, "imaginary_wavenumber_cm⁻¹": 219, "zero-point_change_eV": -0.05, "prefactor_THz": {"100 °C": 60.0, "250 °C": 51.0, "400 °C": 48.0}}], "rates": {"100 °C": {"prefactor_THz": 1.2, "log10_of_the_rate_per_second": {"r²SCAN": -4.5, "HSE06": -3.4, "DD-PBE0": -3.3, "HISS": -5.0, "HSE06, relaxed": -3.5}, "range_in_decades": 1.6}, "250 °C": {"prefactor_THz": 1.8, "log10_of_the_rate_per_second": {"r²SCAN": 0.4, "HSE06": 1.2, "DD-PBE0": 1.2, "HISS": 0.3, "HSE06, relaxed": 1.1}, "range_in_decades": 0.9}, "400 °C": {"prefactor_THz": 2.1, "log10_of_the_rate_per_second": {"r²SCAN": 3.1, "HSE06": 3.7, "DD-PBE0": 3.7, "HISS": 3.3, "HSE06, relaxed": 3.7}, "range_in_decades": 0.6}}, "notes": ["Its rates count the other saddle given too, while the barrier and the prefactor beside them are those of r²SCAN's highest alone. A height over it is from single points at both saddles, as the search left them, with spin tested only at a narrow gap. Relaxed HSE06 takes HSE06's."]}, {"hop": "the vacancy moves", "saddles_on_the_way": 2, "at_the_highest": "a rearrangement on the way", "film's_change": {"furthest_move": "O by 2.40 Å", "move_over_0.5_Å": "7 O, 2 Ga and 1 Zn", "bonds_broken": "1 In–O, 2 Ga–O and 3 Zn–O", "bonds_made": "1 In–O, 2 Ga–O and 2 Zn–O"}, "saddle": {"its_unstable_mode_moves_most": "O", "moving_O's_metals": "Zn at 1.86 Å (4 O), Zn at 1.86 Å (4 O), In at 2.08 Å (5 O)", "atoms_within_3.5_Å_of_the_moving_O_xyz": "O 0.00 0.00 0.00; Zn -1.54 0.74 -0.72; Zn 0.25 -0.91 1.60; In 1.29 0.48 -1.57; Zn 1.30 1.92 1.21; O -0.38 0.08 -2.84; O -2.62 -1.14 -0.54; O 1.34 0.42 2.58; O 1.90 2.21 -0.52; O -0.42 2.28 1.93; O 2.88 -0.53 -0.80; O -1.57 -0.96 2.58; O -1.26 2.50 -1.77; Ga -2.71 -1.58 1.27; O 0.70 -2.83 1.84", "imaginary_wavenumber_cm⁻¹": 49}, "end": {"metals_about_the_emptied_site": "In2Ga"}, "end_over_the_start_eV": {"r²SCAN": 1.58, "HSE06": 1.71, "DD-PBE0": 1.77, "HISS": 2.02, "HSE06, relaxed": 1.67}, "barrier_eV": {"r²SCAN": 1.9, "HSE06": 2.02, "DD-PBE0": 2.07, "HISS": 2.26, "HSE06, relaxed": 2.03}, "barrier's_range_across_methods": {"eV": 0.36, "percent_of_their_mean": 18}, "zero-point_change_eV": -0.04, "rates": {"100 °C": {"prefactor_THz": 51.0, "log10_of_the_rate_per_second": {"r²SCAN": -11.9, "HSE06": -13.6, "DD-PBE0": -14.2, "HISS": -16.8, "HSE06, relaxed": -13.7}, "range_in_decades": 4.9}, "250 °C": {"prefactor_THz": 47.0, "log10_of_the_rate_per_second": {"r²SCAN": -4.6, "HSE06": -5.8, "DD-PBE0": -6.2, "HISS": -8.1, "HSE06, relaxed": -5.9}, "range_in_decades": 3.5}, "400 °C": {"prefactor_THz": 45.0, "log10_of_the_rate_per_second": {"r²SCAN": -0.5, "HSE06": -1.5, "DD-PBE0": -1.8, "HISS": -3.2, "HSE06, relaxed": -1.5}, "range_in_decades": 2.7}}}]}, {"charge": "0", "start": {"vacant_O_site_in_the_perfect_film": {"its_metals_(and_how_many_O_each_has)": "Zn at 1.97 Å (4 O), In at 1.98 Å (5 O), In at 2.06 Å (5 O)", "Bader_charge_e": -1.27, "electron's_potential_energy_over_the_mean_at_O_eV": 0.72}, "trapped_electrons": {"of_the_highest_filled_level": "In with 4 O has 22% (and gains 0.62 e), In with 4 O has 17% (and gains 0.48 e)", "closest_of_those_metals": "In–In at 2.70 Å, against 3.38 in the perfect film"}}, "search": "13 relaxations at neighbouring places, 17 NEBs and 12 saddles", "ionising": "It can give electrons to the conduction band. In r²SCAN the lowest such way found has its top 1.35 eV over the start. That is only an upper bound, and has no rate, since the band lies well over its true edge at this k-point. That way is lower than any hop that was found at this charge, so in r²SCAN it would probably ionise first.", "hops": [{"hop": "the vacancy moves", "saddles_on_the_way": 1, "film's_change": {"furthest_move": "O by 2.67 Å", "move_over_0.5_Å": "1 O, 2 Zn and 1 In", "bonds_broken": "1 In–O, 2 Ga–O and 3 Zn–O", "bonds_made": "1 In–O and 2 Zn–O"}, "saddle": {"its_unstable_mode_moves_most": "O", "moving_O's_metals": "In at 2.02 Å (4 O), Ga at 2.09 Å (4 O), In at 2.31 Å (5 O)", "atoms_within_3.5_Å_of_the_moving_O_xyz": "O 0.00 0.00 0.00; In 1.56 -0.48 -1.19; Ga -0.48 -1.78 0.98; In -0.09 2.18 -0.76; O -0.83 -0.80 2.53; Zn -1.24 1.11 2.27; O -1.38 2.42 0.89; O -2.12 -0.89 -2.19; O -1.84 2.04 -2.01; O 1.08 -1.10 -3.07", "imaginary_wavenumber_cm⁻¹": 200}, "end": {"trapped_electrons": {"in_a_bond_whose_level_is_mixed_with_r²SCAN's_highest_valence_state,_or_lies_under_it": "In with 3 O (and gains 0.51 e), Ga with 3 O (and gains 0.63 e)", "closest_of_those_metals": "In–Ga at 2.71 Å, against 3.60 in the perfect film"}, "metals_about_the_emptied_site": "InGaZn"}, "end_over_the_start_eV": {"r²SCAN": 1.8, "HSE06": 1.76, "DD-PBE0": 1.77, "HISS": 1.82, "HSE06, relaxed": 1.74}, "barrier_eV": {"r²SCAN": 2.54, "HSE06": 2.95, "DD-PBE0": 3.15, "HISS": 3.75, "HSE06, relaxed": 2.96}, "barrier's_range_across_methods": {"eV": 1.2, "percent_of_their_mean": 39}, "zero-point_change_eV": -0.14, "rates": {"100 °C": {"prefactor_THz": 2500.0, "log10_of_the_rate_per_second": {"DD-PBE0": -27.1}}, "250 °C": {"prefactor_THz": 1400.0, "log10_of_the_rate_per_second": {"DD-PBE0": -15.2}}, "400 °C": {"prefactor_THz": 1100.0, "log10_of_the_rate_per_second": {"DD-PBE0": -8.5}}}, "notes": ["At the saddle, in r²SCAN, HSE06, HISS and relaxed HSE06, the highest filled level lies over the conduction edge or within 0.3 eV of it, so in a larger cell the band may take its electrons.", "Its prefactor is unusually large, as the modes are much softer at the saddle. The harmonic rate may be too high."]}]}], "note_on_the_runs": "A run of rough relaxations has up to four, with the time of all and the steps of the longest.", "run_times": ["rough r²SCAN relaxations of a search, in our DFT code, 17 runs (167 atoms): 47 to 498 s each on 8 vCPUs (AMD EPYC).", "rough r²SCAN bands, with their saddles and descents, in our DFT code, 96 runs (167 atoms): 122 to 2,082 s each on 8 vCPUs (AMD EPYC, Intel Xeon).", "r²SCAN saddle search and single point, in our DFT code, 5 runs (167 atoms): 237 to 401 s each on 8 vCPUs (AMD EPYC).", "single points in HSE06, DD-PBE0, HISS, with the search for lower states, in our DFT code, 8 runs (167 atoms): 38 to 113 s each on one H200.", "HSE06 saddle search and single point, in our DFT code, 4 runs (167 atoms): 26 to 31 s each on one H200.", "r²SCAN relaxation and single point, in our DFT code, 4 runs (167 atoms): 210 to 372 s each on 8 vCPUs (AMD EPYC).", "HSE06 relaxation and single point, in our DFT code, 4 runs (167 atoms): 21 to 26 s each on one H200.", "the whole cell's rough r²SCAN force constants, by finite differences, in our DFT code, 6 runs (167 atoms): 163 to 220 s each on one H200.", "the whole cell's rough r²SCAN force constants, by finite differences, in our DFT code (167 atoms): 180 s on one H100.", "single points in r²SCAN, HSE06, DD-PBE0, HISS, with the search for lower states, in our DFT code, 2 runs (167 atoms): 43 s each on one H100."]}